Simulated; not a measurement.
{"reaction": "BCl2I + HI → BClI2 + HCl", "what": "Protolysis in the gas: the I of HI takes the place of Cl on B, and that leaves with its H.", "about": "One reaction of two uncharged molecules in the gas. The first is a precursor for atomic layer or chemical vapour deposition, a fragment of one or the product of its earlier exchanges, and the other a co-reactant, etchant, by-product or radical that it may meet. Such reactions run where doses overlap, and are only analogues of those on a surface. The reaction was listed by rule, so the same pair may react faster in another way, and its molecules may never have been made. Each is taken as a monomer, though some, such as BH3 and many of Al's, dimerise. Formulas show which atoms are joined, and no multiple bonds.", "method": {"program": "PySCF 2.15.1, in Gaussian basis sets with density fitting. Elements beyond Kr have scalar-relativistic core potentials, and lighter ones no relativity.", "search": "The learned potential OrbMol-v2 searched each molecule's shapes, conformers and spins. It sought the path from random guesses with the bonds half made, and by drawing the free molecules together, and followed each saddle down on both sides. Isomers of one complex are taken to interconvert freely.", "structures": "The lowest few forms of each molecule and the lowest path's saddles were relaxed in ωB97X-D3(BJ), in def2-TZVP with def2-SVP on C and H. So were that path's intermediates, and the reactants' complex and the deepest one where the potential binds them by over 34 kJ/mol, in one whole spin. That functional also gave the harmonic vibrations (by finite differences), the dipoles, the Mayer bond orders and the Hirshfeld charges, whose free atoms are spherical, spin-restricted Hartree–Fock ones.", "energies": "Single points on those structures in def2-TZVPD, with no counterpoise correction. ωB97M-V is the main method, and each molecule has the spin that is lowest in it. Open shells are unrestricted, and so is a singlet saddle, pair's complex or molecule with a partly filled d shell, where ωB97X-D3(BJ) finds that lower. Those states were tested for stability only in that functional, from which the others start. The d⁰ molecules of Cr, Ru and Os were tested too, unless a doubt says otherwise, but are taken as open shells only where all four functionals prefer that by 8 kJ/mol or more, since exact exchange favours it. Other singlet molecules are restricted and untested. r²SCAN has no exact exchange, and usually puts barriers too low. Spin–orbit coupling is left out, but for the levels of free O, OH and halogen atoms, which are from separate first-order PBE0 runs in our DFT code.", "CCSD(T)": "On restricted Hartree–Fock orbitals with a frozen core, in def2-TZVPP, plus MP2's change on going to def2-QZVPP. It isn't extrapolated to a complete basis. Transition metals' outer s and p shells, and the d shells of Ga to Br and In to I, are correlated in these valence bases with no counterpoise correction, which overbinds their saddles and complexes (by up to 26 kJ/mol, or 39%, in a few tests in MP2).", "thermal_terms": "Ideal gases at 1 bar, of rigid rotors with unscaled harmonic vibrations, each in one conformer. The entropy of modes under about 100 cm⁻¹ is damped by Grimme's formula. All the methods share these terms.", "rates": "Transition-state theory from the free reactants over each saddle, with Eckart's tunnelling. That is in series with their meeting, as hard spheres 5 Å across, and with the products' parting, by detailed balance with such a meeting (or for a single product, with its falling apart at kT/h). They're forward rates, in the limit of high pressure, with any complex in a steady state. An error of 10 kJ/mol changes one eightfold at 300 °C. The shared entropies' error can be tenfold too, and isn't in the spread."}, "known_errors": ["Against measurements on small molecules, ωB97M-V missed three of our five marks. Its reaction enthalpies are off by 7 kJ/mol on average (8%) in 27 cases with no transition metal, which passed, and by 20 (24%) in 14 with one, which missed. Its 16 rates of abstraction are off threefold on average, which passed. Its 12 other rates are off twentyfold, and their changes between like cases by 106%, which missed. The worst are its only two of transition metals: Ti(NMe2)4 with NH3 is ten million times too slow, for no known reason, and Fe(CO)4 with H2, which changes spin, 20,000 times too fast. Its 20 activation energies are off by 7 kJ/mol (42%), which missed. In that order CCSD(T), which lacks that Ti case, is off by 6%, 16%, elevenfold, eightfold and 21%. Four more cases have no calculated rate. Nearly all the rates are of silanes and germanes, and none is of Mo, W, Ru, Rh or Ir, nor of an exchange between centres, a silylation, an addition to an oxo or a transfer of O.", "In 47 random cases with a rate, most of them small, a separate search from other random starts gave one over ten times higher in 1 (2%), by 300,000 times, and over ten times lower in 2.", "DFT refines only the potential's lowest saddle for a stage, unless that fails. "], "molecules": {"BCl2I": {"spin": "singlet", "reacting_bonds": ["B–Cl 1.73 Å, order 1.35"], "charges_e": ["B +0.11"], "dipole_D": 0.08, "symmetry_number": 2}, "HI": {"spin": "singlet", "reacting_bonds": ["H–I 1.61 Å, order 0.99"], "dipole_D": 0.51, "symmetry_number": 1}, "BClI2": {"spin": "singlet", "reacting_bonds": ["B–I 2.10 Å, order 1.33"], "charges_e": ["B +0.06"], "dipole_D": 0.09, "symmetry_number": 2}, "HCl": {"spin": "singlet", "reacting_bonds": ["H–Cl 1.28 Å, order 0.99"], "dipole_D": 1.26, "symmetry_number": 1}}, "reaction_enthalpy_at_298_K_kJ_mol": {"ωB97M-V": 29.2, "PW6B95-D3(BJ)": 25.5, "PBE0-D3(BJ)": 24.0, "r²SCAN-D4": 27.0, "CCSD(T)": 20.6, "range": "8.6 kJ/mol, 34% of their mean size", "signs": "agree"}, "of_which_zero_point_kJ_mol": 1.3, "reaction_entropy_at_298_K_J_mol_K": -0.5, "ωB97M-V_reaction_free_energy_at_1_bar_kJ_mol": {"100 °C": 29.4, "200 °C": 29.6, "300 °C": 29.7, "400 °C": 29.9}, "paths": [{"whole_spin": "singlet", "tries": 192, "path": "The lowest found. A lower one may exist.", "stages": [{"saddle_between": "the reactants' complex and the products' complex, by descents in DFT", "imaginary_mode_cm-1": "948i", "enthalpy_over_the_free_reactants_at_298_K_kJ_mol": {"ωB97M-V": 106.7, "PW6B95-D3(BJ)": 97.1, "PBE0-D3(BJ)": 81.7, "r²SCAN-D4": 85.1, "CCSD(T)": 100.4, "range": "25.0 kJ/mol, 27% of their mean size", "signs": "agree"}, "of_which_zero_point_kJ_mol": -3.6, "entropy_at_298_K_J_mol_K": -138.5, "parting": ["B–Cl 1.96 Å, order 0.86", "H–I 1.86 Å, order 0.53"], "forming": ["B–I 2.36 Å, order 0.81", "H–Cl 1.58 Å, order 0.42"], "charge_on_the_first_reactants_atoms_e": -0.15, "structure_Å": "Cl 0.00 0.00 0.00; B 0.25 1.46 0.95; Cl 1.93 2.34 0.47; I -1.36 2.89 1.05; I 1.00 0.93 3.13; H 2.11 1.84 1.95"}]}], "rates": {"°C": [100, 200, 300, 400], "log10_rate_constant_cm3_per_molecule_and_s": {"ωB97M-V": [-28.3, -25.1, -23.0, -21.4], "PW6B95-D3(BJ)": [-27.0, -24.1, -22.1, -20.7], "PBE0-D3(BJ)": [-24.8, -22.4, -20.7, -19.5], "r²SCAN-D4": [-25.3, -22.7, -21.0, -19.7], "CCSD(T)": [-27.4, -24.4, -22.4, -20.9], "range": [3.5, 2.7, 2.3, 1.9]}, "ωB97M-V_log10_chance_per_collision": [-18.7, -15.6, -13.4, -11.9], "ωB97M-V_limited_at_300_°C_by": "a saddle", "ωB97M-V_tunnelling_factor_at_the_highest_saddle": [1.9, 1.5, 1.3, 1.2]}, "run_times": ["search over shapes, conformers and spins, with the learned potential OrbMol-v2, 4 runs (2 to 4 atoms): 7 to 13 s each on 4 vCPUs (AMD EPYC, Intel Xeon).", "ωB97X-D3(BJ) relaxations and vibrations, and single points in four functionals, in PySCF, 2 runs (4 atoms): 74 to 151 s each on 8 vCPUs (AMD EPYC).", "ωB97X-D3(BJ) relaxations and vibrations, and single points in four functionals, in PySCF, 2 runs (2 atoms): 8 to 11 s each on 4 vCPUs (AMD EPYC).", "search for a reaction's path, with the learned potential OrbMol-v2, 2 runs (6 atoms): 107 to 157 s each on 16 vCPUs (AMD EPYC).", "ωB97X-D3(BJ) saddle search and vibrations, and single points in four functionals, in PySCF (6 atoms): 884 s on 8 vCPUs (AMD EPYC).", "CCSD(T) in a triple-zeta basis, and MP2 in that and a quadruple-zeta one, in PySCF, 3 runs (4 to 6 atoms): 91 to 590 s each on 8 vCPUs (AMD EPYC).", "CCSD(T) in a triple-zeta basis, and MP2 in that and a quadruple-zeta one, in PySCF, 2 runs (2 atoms): 4 to 5 s each on 4 vCPUs (AMD EPYC)."]}